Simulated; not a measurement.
{"formula": "Y2CmN3", "space_group": "P-3m1", "property": "magnetic ground state among collinear orders", "method": {"name": "r²SCAN", "program": "dft", "known_error": "On compounds of Ce, Yb and the actinides in our tests, it told rightly whether a magnet has a net moment or is an antiferromagnet in 29 of 41, and gave moments to 30 of 43 that have no magnetic order."}, "notes": ["The moments are spins alone, and a site's is that within a sphere whose radius is about 0.4 of its atom's shortest bond.", "A label such as N2 counts that element's sites, in the structure's order.", "The values with spin–orbit coupling rest on a further run, with no atom moved and the spins started along c. All the others leave it out.", "The polarisation is averaged over about 0.1 eV.", "Nearly all the compounds of Cm from which the hull is built are copies of like elements' compounds, so a missing competing phase is likelier than usual.", "r²SCAN can choose the wrong magnetic order in a metal."], "caution": "Some of these results are doubtful; see the notes after them.", "structure": {"cell": {"a": 3.493, "c": 8.578}, "sites": [["Y", "2d", "1/3", "2/3", 0.3363], ["Cm", "1a", 0, 0, 0], ["N", "1b", 0, 0, 0.5], ["N", "2d", "1/3", "2/3", 0.828]], "relaxed_in": "r²SCAN", "starting_structure": "a guess, made by putting other elements into another crystal's structure, with its cell estimated from like compounds, by learned potentials and a fit to DFT's volumes"}, "values": {"magnetic_order": "ferromagnetic", "kind_of_order_is_decided_in_this_method": false, "net_moment_μB_per_formula_unit": 7.0, "magnetisation_T": 0.9, "site_moments_μB": {"Cm": 6.47, "N2": -0.07}, "spin_polarisation_at_fermi_level_percent": 94, "whole_band_gap_of_the_insulating_spin_eV": 1.13, "with_spin_orbit": {"sizes_of_spin_moments_μB": {"Cm": 6.27}, "net_spin_moment_μB_per_formula_unit": 6.82}, "without_it_on_the_same_k_points": {"sizes_of_spin_moments_μB": {"Cm": 6.47}, "net_spin_moment_μB_per_formula_unit": 7.0}, "list_of_orders": [{"order": "parallel spins", "energy_meV_per_magnetic_atom": 0}, {"order": "spins opposed in none of the Cm–Cm pairs at 3.49 Å, none at 6.05 Å and all at 8.58 Å", "energy_meV_per_magnetic_atom": 2.0}, {"order": "spins opposed in 1/3 of the Cm–Cm pairs at 3.49 Å, 2/3 at 6.05 Å and none at 8.58 Å", "energy_meV_per_magnetic_atom": 9.2}, {"order": "spins opposed in 2/3 of the Cm–Cm pairs at 3.49 Å, 2/3 at 6.05 Å and none at 8.58 Å", "energy_meV_per_magnetic_atom": 15.1}]}, "ground_state": {"method": "r²SCAN", "program": "dft", "energy_above_hull_meV_per_atom": 11}, "notes_on_the_results": {"notes": ["By their coarse meshes of k-points, the list's energies can be several meV off.", "The magnetic order is undecided, since the lowest states are too close to rank with confidence. One of them has opposed spins and no net moment, and the values are for another.", "This is the lowest state found from six collinear starts. The list's distances and energies, per Cm, are from rougher runs with fewer k-points, on the structure relaxed from parallel spins. With the full k-points, and relaxed only where that promised a gain, the best other state lies 0.3 meV per Cm higher. The list leaves out further states, from +15.8 up.", "It is a half-metal, with its gap in the minority spin. The polarisation's average reaches an edge of that gap, so the polarisation isn't a half-metal's 100% in the other spin, and the crystal may only be near one.", "The ground state's bands, in r²SCAN, touch or overlap only slightly, and that functional can close a real gap."]}}